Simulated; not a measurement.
{"formula": "Sc4Pt2Zn5", "space_group": "P2/m", "property": "plasma frequency and Fermi velocity", "method": {"name": "r²SCAN", "program": "The DFT code and BoltzTraP2 26.3.1", "known_error": "In our tests on 28 metals, its plasma frequencies missed the measured ones by 13% in the median and were mostly too high, most of all in the magnets Fe and FeSn, at 1.7 and 2.6 times the measured."}, "notes": ["BoltzTraP2 interpolated the bands from 5719 irreducible k-points. The sums over the Fermi surface are at 300 K, without spin–orbit coupling. The plasma frequency is Drude's, unscreened. All electrons are taken to have one mean free path λ, which isn't calculated. Correlations that make electrons heavier are left out."], "values": {"plasma_frequency_eV": 3.67, "rms_fermi_velocity_1e5_m_per_s": 4.06, "resistivity_times_mean_free_path_1e-16_ohm_m2": 16.1, "lowest_plasma_frequency_eV": 3.29, "highest_plasma_frequency_eV": 4.12, "resistivity_times_mean_free_path_along_best_axis_1e-16_ohm_m2": 13.8, "resistivity_times_mean_free_path_along_worst_axis_1e-16_ohm_m2": 19.0}, "structure": {"cell": {"a": 6.837, "b": 3.215, "c": 9.098, "beta": 93.1}, "sites": [["Sc", "2m", 0.2499, 0, 0.5472], ["Sc", "2m", 0.3323, 0, 0.1254], ["Pt", "2n", 0.4349, 0.5, 0.3507], ["Zn", "1b", 0, 0.5, 0], ["Zn", "2n", 0.0512, 0.5, 0.2959], ["Zn", "2n", 0.2915, 0.5, 0.8419]], "relaxed_in": "r²SCAN", "starting_structure": "a guess, made by putting other elements into a known structure and scaling its cell"}, "ground_state": {"method": "r²SCAN", "program": "dft", "energy_above_hull_meV_per_atom": 120, "magnetic_order": "none"}, "notes_on_the_results": {"notes": ["The plasma frequency is 4.12 eV along b, 3.54 at 9° from the normal to the ab plane and 3.29 at 9° from a, with a root mean square of 3.67. On their own k-mesh, these sums have 0.57 states per eV and atom at the Fermi level.", "The resistivity times λ is 13.8 × 10⁻¹⁶ Ω m² along b, 16.4 at 20° from the normal to the ab plane and 19.0 at 20° from a, with a harmonic mean of 16.1."]}, "run_times": {"this_property": ["r²SCAN single point with band energies, 13 runs (11 atoms, 216 k-points): from 13 s (bands at 110 k-points) to 46 s (bands at 1,429 k-points) on 16 vCPUs, summing to 6.5 min.", "BoltzTraP2, band interpolation and Boltzmann transport, 4 runs (11 atoms): from 5 s (9 bands, 110 irreducible k-points) to 23 s (10 bands, 2,006 irreducible k-points) on 4 vCPUs (AMD EPYC), summing to 42 s.", "BoltzTraP2, band interpolation and Boltzmann transport (11 atoms, 10 bands, 5,719 irreducible k-points): 2.5 min on 32 vCPUs (AMD EPYC).", "Together these used 3.1 vCPU-hours."]}}